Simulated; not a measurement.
{"series": "Paramagnetic pairs with P on a site of C in 4H-SiC, at the charge +1", "what_changes": "its partner (a small v is a vacancy)", "about": "These values are gathered from the members' own records, and the series may have further members that aren't given here. A pair of members is compared in the methods that have both. The methods disagree on it if two put it in opposite orders, each by more than any stated margin, and it's otherwise too close to tell if one is within that margin. Signs are counted likewise. A percentage is null where the mean size is within the margin. Agreement between methods doesn't show that they're right.", "quantities": [{"quantity": "the principal hyperfine coupling of ¹³C, for the shell and along the axis where it's largest in HSE06, in MHz", "methods_and_checks": ["These are calculated by DFT in VASP, in HSE06, a dielectric-dependent PBE0, r²SCAN and PBEsol, all at HSE06's static structure, with no spin–orbit coupling. Even in the hybrids, a small isotropic part can be off by tens of per cent or more for that reason, as each record's tests on radicals show. Each cell has one k-point. For the same spin density a coupling goes as 1/S. Against measured couplings, HSE06's median error in size was 7% for nuclei other than transition-metal guests' own, which passed our check, and 39% for those, which missed it: d³ and d⁵ ions were too small, and the d⁷ and d⁸ ions of Co, Ni and Cu too large."], "members": [{"member": "B_C, S = 1/2", "note": "on the quasi-cubic site of C and the quasi-cubic site of C. In PBEsol this coupling differs between the one k-point and a mesh by 15% of the larger.", "HSE06": 34.7, "DD-PBE0": 31.7, "r²SCAN": 38.2, "PBEsol": 25.7}, {"member": "F_C, S = 1/2", "note": "on the quasi-cubic site of C and the quasi-cubic site of C", "HSE06": 48.0, "DD-PBE0": 46.0, "r²SCAN": 54.1, "PBEsol": 41.2}, {"member": "H_i, S = 1/2", "note": "on the hexagonal site of C; never the lowest charge", "HSE06": 34.6, "DD-PBE0": 34.5, "r²SCAN": 36.7, "PBEsol": 35.1}, {"member": "Mg_Si, S = 1", "note": "on the quasi-cubic site of C and the quasi-cubic site of Si; another state is close", "HSE06": 79.0, "DD-PBE0": 71.0, "r²SCAN": 95.1, "PBEsol": 51.6}, {"member": "N_C, S = 1/2", "note": "on the hexagonal site of C and the hexagonal site of C; its one k-point may be rough. In PBEsol this coupling differs between the one k-point and a mesh by 20% of the larger.", "HSE06": 60.5, "DD-PBE0": 59.2, "r²SCAN": 63.4, "PBEsol": 55.7}, {"member": "P_Si, S = 1/2", "note": "on the hexagonal site of C and the quasi-cubic site of Si; never the lowest charge. In PBEsol this coupling differs between the one k-point and a mesh by 15% of the larger.", "HSE06": 66.3, "DD-PBE0": 65.8, "r²SCAN": 69.6, "PBEsol": 64.2}, {"member": "Sc_Si, S = 1/2", "note": "on the quasi-cubic site of C and the quasi-cubic site of Si", "HSE06": 175.0, "DD-PBE0": 156.0, "r²SCAN": 204.0, "PBEsol": 105.0}, {"member": "V_Si, S = 1/2", "note": "on the quasi-cubic site of C and the quasi-cubic site of Si", "HSE06": -23.1, "DD-PBE0": -18.9, "r²SCAN": -23.7, "PBEsol": -14.2}], "agreement": {"margin": 1.0, "all methods": {"on_each_member's_sign": {"agree": 8, "disagree": 0}, "on_each_pair's_order": {"agree": 25, "disagree": 3}}, "DD-PBE0 against HSE06": {"on_each_member's_sign": {"agree": 8, "disagree": 0}, "on_each_pair's_order": {"agree": 27, "disagree": 0, "too_close_to_tell": 1}, "mean_difference": -3.71, "mean_absolute_difference_as_percent_of_the_mean_size": 7.3, "mean_absolute_difference_in_changes_between_members_as_percent_of_their_mean_size": 12.2}, "r²SCAN against HSE06": {"on_each_member's_sign": {"agree": 8, "disagree": 0}, "on_each_pair's_order": {"agree": 27, "disagree": 0, "too_close_to_tell": 1}, "mean_difference": 7.8, "mean_absolute_difference_as_percent_of_the_mean_size": 12.2, "mean_absolute_difference_in_changes_between_members_as_percent_of_their_mean_size": 16.7}, "PBEsol against HSE06": {"on_each_member's_sign": {"agree": 8, "disagree": 0}, "on_each_pair's_order": {"agree": 25, "disagree": 2, "too_close_to_tell": 1}, "mean_difference": -13.8, "mean_absolute_difference_as_percent_of_the_mean_size": 24.8, "mean_absolute_difference_in_changes_between_members_as_percent_of_their_mean_size": 41.6}}}, {"quantity": "the principal hyperfine coupling of ²⁹Si, for the shell and along the axis where it's largest in HSE06, in MHz", "methods_and_checks": ["These are calculated by DFT in VASP, in HSE06, a dielectric-dependent PBE0, r²SCAN and PBEsol, all at HSE06's static structure, with no spin–orbit coupling. Even in the hybrids, a small isotropic part can be off by tens of per cent or more for that reason, as each record's tests on radicals show. Each cell has one k-point. For the same spin density a coupling goes as 1/S. Against measured couplings, HSE06's median error in size was 7% for nuclei other than transition-metal guests' own, which passed our check, and 39% for those, which missed it: d³ and d⁵ ions were too small, and the d⁷ and d⁸ ions of Co, Ni and Cu too large."], "members": [{"member": "B_C, S = 1/2", "note": "on the quasi-cubic site of C and the quasi-cubic site of C", "HSE06": -85.1, "DD-PBE0": -77.0, "r²SCAN": -76.7}, {"member": "F_C, S = 1/2", "note": "on the quasi-cubic site of C and the quasi-cubic site of C", "HSE06": -494.0, "DD-PBE0": -463.0, "r²SCAN": -534.0, "PBEsol": -389.0}, {"member": "H_i, S = 1/2", "note": "on the hexagonal site of C; never the lowest charge", "HSE06": -110.0, "DD-PBE0": -107.0, "r²SCAN": -116.0, "PBEsol": -103.0}, {"member": "Mg_Si, S = 1", "note": "on the quasi-cubic site of C and the quasi-cubic site of Si; another state is close. In PBEsol this coupling differs between the one k-point and a mesh by 13% of the larger.", "HSE06": 16.6, "DD-PBE0": 14.8, "r²SCAN": 15.3, "PBEsol": 10.4}, {"member": "N_C, S = 1/2", "note": "on the hexagonal site of C and the hexagonal site of C; its one k-point may be rough. In PBEsol this coupling differs between the one k-point and a mesh by 25% of the larger.", "HSE06": -143.0, "DD-PBE0": -132.0, "r²SCAN": -149.0, "PBEsol": -107.0}, {"member": "P_Si, S = 1/2", "note": "on the hexagonal site of C and the quasi-cubic site of Si; never the lowest charge. In PBEsol this coupling differs between the one k-point and a mesh by 42% of the larger.", "HSE06": -19.3, "DD-PBE0": -20.0, "r²SCAN": -21.0, "PBEsol": -21.8}, {"member": "Sc_Si, S = 1/2", "note": "on the quasi-cubic site of C and the quasi-cubic site of Si", "HSE06": 30.5, "DD-PBE0": 26.6, "r²SCAN": 27.7, "PBEsol": 16.6}, {"member": "V_Si, S = 1/2", "note": "on the quasi-cubic site of C and the quasi-cubic site of Si", "HSE06": -30.5, "DD-PBE0": -32.1, "r²SCAN": -31.5, "PBEsol": -36.5}]}]}